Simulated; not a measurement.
{"formula": "CaGaB3O7", "space_group": "Cmme", "property": "orbital make-up of the electronic states", "method": {"name": "r²SCAN, with Löwdin's projections of the states", "program": "our DFT code", "known_error": "In our tests on 61 crystals, our DFT code and VASP agreed within 0.05 eV on a centre and 1 point on a share nine times in ten, but another choice of orbitals often changes a share by 10 to 60% of itself, and typically moves a centre by 0.1 eV, or by 0.3 for an early metal's d and 0.7 for a metal's p."}, "notes": ["Our DFT code projects the states on free atoms' orbitals, made orthogonal by Löwdin's method, and our own script averages over energy, so counts and shares are approximate.", "A shell's centre is the mean energy of the middle 80% of its filled states, over all its element's atoms, and its marks are the means around their 10% and 90% points. Its count includes its share of the bonds, so a formally empty shell has one too.", "What a shell has below the lowest energy that is counted, as in the 2s bands of N, O and F, is left out, so its count can be short.", "Energies are from the valence-band top, and states are counted down to −12 eV, or −17 for Ga 4s. A shell may have gaps between its marks, so its centre is a mean and needn't be a level. Weight in a distant band can pull a mark far out, and the centre too.", "The shares of the highest filled and the lowest empty state are means over any states that are degenerate with them. Those within 0.3 eV can differ, since a flatter band nearby can outweigh that state.", "The rest of the states lies in shells that aren't named, such as most elements' outer s, or in no orbital, as between the atoms. At the lowest empty state it is so large that the named shells are a poor description. Most metals' empty p shells aren't projected on, so their neighbours' counts and shares take in part of that weight.", "The empty d shell of Ca is projected on for the shares, and not for the counts.", "The d shell of Ca is wide enough to take in part of the neighbours' states, so its weight in the filled states can be too high.", "The remaining notes are on the crystal's structure and ground state.", "The gap in r²SCAN is typically 20 to 30% too narrow, by our tests."], "values": {"filled_shells": {"Ga 4s": {"electrons_per_atom": 0.5, "centre_eV": -6.19, "lower_mark_eV": -7.9, "upper_mark_eV": -2.9}, "Ga 4p": {"electrons_per_atom": 0.8, "centre_eV": -4.16, "lower_mark_eV": -6.6, "upper_mark_eV": -1.6}, "B 2p": {"electrons_per_atom": 1.0, "centre_eV": -5.43, "lower_mark_eV": -8.1, "upper_mark_eV": -3.0}, "O 2p": {"electrons_per_atom": 5.0, "centre_eV": -3.1, "lower_mark_eV": -7.1, "upper_mark_eV": -0.6}}, "shares_within_0.3_eV_of_the_valence_band_top_percent": {"O 2p": 97, "Ca 3d": 1, "the rest": 2}, "shares_within_0.3_eV_of_the_conduction_band_bottom_percent": {"Ca 3d": 38, "Ga 4s": 17, "O 2p": 6, "B 2p": 2, "Ga 4p": 1, "the rest": 37}, "shares_of_the_highest_filled_state_percent": {"O 2p": 98, "the rest": 2}, "shares_of_the_lowest_empty_state_percent": {"Ca 3d": 34, "Ga 4s": 18, "O 2p": 4, "B 2p": 1, "the rest": 43}}, "structure": {"cell": {"a": 7.968, "b": 11.806, "c": 4.464}, "sites": [["Ca", "4e", 0.25, 0.25, 0], ["Ga", "4c", 0, 0, 0], ["B", "4b", 0.25, 0, 0.5], ["B", "8m", 0, 0.1379, 0.4599], ["O", "4g", 0, 0.25, 0.3296], ["O", "8m", 0, 0.1356, 0.7735], ["O", "16o", 0.1478, 0.0748, 0.3085]], "relaxed_in": "r²SCAN", "starting_structure": "a guess, made by putting other elements into another crystal's structure, and relaxing or resizing it with learned potentials"}, "ground_state": {"method": "r²SCAN", "program": "our DFT code", "energy_above_hull_meV_per_atom": 4, "magnetic_order": "none"}, "run_times": {"this_property": ["Our DFT code, r²SCAN single point with density of states, 2 runs (24 atoms, 96 k-points, 1,053-point k-mesh for the density of states): 29 to 30 s each on 16 vCPUs (AMD EPYC).", "Of these, the runs added for the analysis of the shells (methods run: r²SCAN) used 7.7 vCPU-minutes.", "Of these, the runs added for the analysis of the band edges (methods run: r²SCAN) used 8.0 vCPU-minutes.", "A calculation may also rest on runs that weren't added for it."]}}